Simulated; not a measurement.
{"material": "amorphous Si₁₈Ge₁₇S₆₅", "family": "chalcogenide glasses", "design": {"Ge": 17, "As": 0, "Sb": 0, "Si": 18, "Ga": 0, "chalcogens": {"S": 100}}, "nominal_atomic_percent": {"Si": 18, "Ge": 17, "S": 65.0}, "method": "One small cell of this glass, which a learned potential quenched from the melt. r²SCAN-D3 in the DFT code relaxed the atoms without spin, in a cell whose volume the potential had set, and HSE06 was run on the result. A gap lies between a cell's highest filled and lowest empty levels at Γ. The gap without tail states leaves about four orbitals per hundred atoms out of each band. The formation energy is from the elements' crystals, with no correction. The quench is many orders of magnitude faster than any real melt's, and the glass has no hydrogen or pores, so a deposited film may be denser or lighter. This composition may crystallise or unmix when it is really melted. In tests r²SCAN-D3 lowered the potential's resting cells by 20 to 75 meV/atom, so the potential's structures are approximate.", "check_against_measurements": "None of these values has been checked against measurements.", "atoms_in_the_cell": {"Ge": 13, "S": 52, "Si": 15}, "shows_crystalline_order": false, "formation_energy_ev_per_atom": -0.489, "r2scan_gap_ev": 2.268, "r2scan_gap_without_tail_states_ev": 2.983, "hse06_gap_ev": 2.914, "hse06_gap_without_tail_states_ev": 3.735, "relaxation": {"converged": true, "steps": 35, "energy_change_ev": -2.308, "largest_force_left_ev_per_angstrom": 0.045}, "structure_from_the_learned_potential": {"cubic_cell_side_angstrom": 13.515, "positions_angstrom": {"Ge": [[9.405, 12.039, 5.79], [13.042, 5.281, 8.788], [12.964, 9.002, 8.871], [1.356, 8.476, 1.282], [5.426, 7.09, 9.503], [2.377, 6.86, 7.953], [11.966, 6.705, 1.996], [10.278, 4.709, 8.355], [1.49, 11.566, 13.366], [0.347, 6.018, 12.366], [5.956, 10.143, 10.185], [1.261, 11.817, 10.098], [11.246, 0.499, 4.513]], "S": [[1.204, 4.075, 11.661], [3.206, 2.211, 4.49], [7.769, 12.472, 7.236], [4.003, 2.498, 12.816], [11.411, 12.785, 6.378], [11.662, 5.927, 7.135], [8.63, 3.65, 7.305], [8.891, 10.356, 0.086], [5.727, 4.829, 8.982], [3.29, 9.109, 2.285], [5.958, 11.144, 1.35], [2.755, 4.584, 1.429], [6.188, 1.593, 2.647], [5.634, 9.785, 6.696], [3.214, 7.19, 9.987], [0.848, 1.62, 0.501], [10.884, 2.626, 5.166], [3.577, 12.655, 6.252], [1.531, 4.78, 8.034], [0.443, 7.201, 2.857], [8.954, 6.839, 12.768], [0.476, 12.874, 11.88], [2.854, 1.808, 7.968], [2.67, 12.469, 1.529], [3.259, 10.45, 12.575], [2.011, 7.337, 12.992], [5.513, 5.794, 12.931], [6.695, 12.0, 11.459], [7.322, 7.628, 1.92], [11.783, 3.562, 9.5], [0.55, 12.612, 8.15], [9.33, 13.06, 3.813], [0.208, 3.639, 3.386], [10.821, 8.623, 1.798], [8.031, 9.48, 9.186], [8.963, 5.997, 9.582], [10.793, 5.639, 3.61], [12.979, 6.867, 10.396], [13.503, 10.151, 0.686], [9.122, 9.832, 5.839], [0.999, 9.686, 10.45], [3.894, 6.827, 6.281], [7.352, 6.74, 6.494], [6.139, 8.818, 12.149], [0.963, 8.372, 7.204], [8.101, 4.21, 1.242], [3.403, 12.39, 9.798], [5.78, 4.577, 3.914], [11.142, 2.579, 1.719], [5.958, 1.805, 6.2], [12.154, 5.454, 0.164], [13.068, 0.155, 3.226]], "Si": [[6.244, 3.634, 2.053], [5.595, 7.712, 7.187], [7.384, 6.069, 0.458], [3.904, 1.232, 6.233], [3.883, 10.763, 1.069], [4.628, 4.156, 0.471], [5.294, 2.546, 4.34], [11.585, 3.703, 3.481], [7.562, 5.314, 8.103], [2.591, 13.224, 8.037], [7.634, 10.336, 7.315], [6.862, 10.589, 12.989], [2.082, 3.259, 13.417], [8.988, 8.338, 0.77], [13.141, 2.013, 2.172]]}}, "structure_relaxed_by_dft": {"cubic_cell_side_angstrom": 13.515, "positions_angstrom": {"Ge": [[9.332, 11.82, 5.758], [13.515, 5.001, 8.809], [13.141, 8.835, 8.764], [1.103, 8.391, 1.269], [5.898, 7.497, 8.803], [2.78, 6.88, 7.958], [11.58, 6.866, 1.858], [10.792, 4.46, 8.3], [1.413, 11.436, 13.485], [0.022, 6.144, 12.361], [6.424, 11.858, 10.774], [1.425, 11.651, 10.175], [10.889, 0.449, 4.392]], "S": [[0.223, 3.938, 12.5], [3.306, 1.95, 4.419], [7.459, 11.981, 6.974], [3.64, 3.188, 12.503], [11.053, 13.06, 6.441], [12.382, 5.248, 6.905], [8.911, 3.384, 7.837], [8.641, 10.735, 0.74], [6.511, 5.482, 9.586], [2.972, 8.786, 2.414], [5.619, 10.858, 1.955], [2.675, 4.725, 1.695], [6.039, 1.592, 2.129], [5.953, 9.141, 5.698], [3.89, 7.977, 9.584], [1.271, 1.556, 0.985], [10.146, 2.553, 4.618], [3.692, 12.378, 6.164], [2.174, 4.831, 8.777], [0.08, 7.06, 2.726], [8.532, 7.468, 12.862], [0.765, 12.881, 11.931], [3.482, 1.525, 8.005], [2.391, 12.238, 1.815], [3.223, 10.306, 12.817], [1.784, 7.29, 12.93], [5.189, 6.361, 13.165], [6.548, 13.047, 12.758], [7.196, 7.621, 2.275], [12.221, 3.358, 9.619], [0.803, 12.661, 8.29], [9.224, 12.638, 3.688], [13.37, 3.572, 3.577], [10.537, 8.783, 2.209], [7.494, 9.089, 8.954], [9.797, 6.313, 9.038], [10.385, 5.528, 3.197], [12.898, 6.712, 10.198], [13.292, 10.075, 0.652], [9.489, 9.603, 6.006], [0.957, 9.564, 10.526], [3.983, 6.215, 6.14], [7.612, 6.056, 6.196], [6.193, 9.888, 11.944], [1.116, 8.027, 7.149], [7.908, 4.391, 0.791], [3.637, 11.911, 9.753], [5.862, 4.407, 3.747], [11.29, 2.552, 1.297], [6.229, 1.438, 5.72], [11.514, 6.557, 13.162], [12.817, 0.092, 3.29]], "Si": [[6.152, 3.679, 1.753], [5.828, 7.181, 6.517], [7.145, 6.384, 0.526], [4.181, 0.943, 6.077], [3.619, 10.554, 1.379], [4.429, 4.526, 0.465], [5.362, 2.357, 4.012], [11.275, 3.617, 3.149], [8.103, 5.347, 8.186], [2.914, 12.984, 8.052], [7.565, 9.849, 6.937], [6.644, 11.121, 0.08], [1.903, 3.45, 0.19], [8.697, 8.646, 1.137], [13.116, 1.939, 2.233]]}}, "run_times": ["a learned potential's quench at 0.5 K/ps in LAMMPS, 4 melts to a run, 4 runs (400 atoms): 4,416 to 6,296 s each on 4 vCPUs (AMD EPYC, Intel Xeon).", "a learned potential's quench of 6 small cells in LAMMPS (80 atoms): 182 s on 4 vCPUs (AMD EPYC).", "r²SCAN-D3 relaxation, 6 runs (78 to 82 atoms): 107 to 211 s each on 16 vCPUs (AMD EPYC, Intel Xeon).", "r²SCAN-D3 single point, 6 runs (78 to 82 atoms): 7 to 20 s each on 16 vCPUs (AMD EPYC, Intel Xeon).", "HSE06 single point, 5 runs (78 to 82 atoms): 17 to 42 s each on 16 vCPUs (AMD EPYC, Intel Xeon).", "HSE06 single point (80 atoms): 193 s on 16 vCPUs (Intel Xeon)."]}